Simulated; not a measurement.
{"series": "Pairs of a vacancy of Sc with a defect on a site of O in bixbyite Sc2O3, at the charge -2", "what_changes": "the partner", "about": "These values are gathered from the members' own records, and the series may have further members that aren't given here. A pair of members is compared in the methods that have both. The methods disagree on it if two put it in opposite orders, each by more than any stated margin, and it's otherwise too close to tell if one is within that margin. Signs are counted likewise. A percentage is null where the mean size is within the margin. Agreement between methods doesn't show that they're right.", "quantities": [{"quantity": "the relaxation volume with the Fermi level tied to the valence band's edge, in Å³", "methods_and_checks": ["Plane-wave PAW DFT, from supercells' stresses, with each method on its own lattice. Against measurements, and as a share of their mean size, HSE06 missed the volumes of 12 dopants in Si, Ge, GaAs and diamond by 20% on average, the pressure shifts of 16 levels in Si, Ge, GaAs and InP by 19%, and the traceless dipoles of 6 defects in Si and diamond by 26%, with every clear sign right. Most of those levels' shifts are largely the band's own. No other host was checked, and so no oxide or nitride."], "members": [{"member": "F on a site of O", "HSE06": 7.9, "DD-r²SCAN": 7.4, "r²SCAN": 7.1}, {"member": "a vacancy of O", "HSE06": 7.0, "DD-r²SCAN": 6.6, "r²SCAN": 6.4}], "agreement": {"margin": 0.7, "all methods": {"on_each_member's_sign": {"agree": 2, "disagree": 0}, "on_each_pair's_order": {"agree": 0, "disagree": 0, "too_close_to_tell": 1}}, "DD-r²SCAN against HSE06": {"on_each_member's_sign": {"agree": 2, "disagree": 0}, "on_each_pair's_order": {"agree": 1, "disagree": 0}, "mean_difference": -0.45, "mean_absolute_difference_as_percent_of_the_mean_size": 6.0, "mean_absolute_difference_in_changes_between_members_as_percent_of_their_mean_size": 11.1}, "r²SCAN against HSE06": {"on_each_member's_sign": {"agree": 2, "disagree": 0}, "on_each_pair's_order": {"agree": 0, "disagree": 0, "too_close_to_tell": 1}, "mean_difference": -0.7, "mean_absolute_difference_as_percent_of_the_mean_size": 9.4, "mean_absolute_difference_in_changes_between_members_as_percent_of_their_mean_size": 22.2}}}]}